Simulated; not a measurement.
{"material": "Pd3In", "structure_type": "space group Pm-3m", "space_group": "Pm-3m (221)", "method": "Plane-wave PAW DFT, on a perfect, fully ordered crystal. r²SCAN, PBEsol and RPBE each relaxed it at 0 K within its space group, and searched its primitive cell for a lower electronic or magnetic state. Each keeps its own lattice. The main method is r²SCAN, whose lattice and moments any further method takes, with no such search. Spin–orbit coupling is left out unless it's named. The values are thermal means at 295 K over the interpolated bands' Fermi surface, of both spins. ρλ is the resistivity times the mean free path if every state has the same path, and at equal specularity and reflection a lower one usually means that walls and grain boundaries cost less. Its mean is that of the mean conductivity. The ballistic conductance is per area of the named plane. Sheets are counted in the double-zone scheme where the space group sticks bands together. A separate HSE06 run did search for a lower state, and the doubts give its result. These values have no lab check of their own.", "conventional_cell_by_method": {"r²SCAN": {"a_A": 3.9995}, "PBEsol": {"a_A": 3.9699}, "RPBE": {"a_A": 4.0771}}, "primitive_cell_in_r²SCAN": {"vectors_A": [[3.9995, 0.0, 0.0], [0.0, 3.9995, 0.0], [0.0, 0.0, 3.9995]], "fractional_sites": [["Pd", 0.0, 0.5, 0.5], ["Pd", 0.5, 0.0, 0.5], ["Pd", 0.5, 0.5, 0.0], ["In", 0.0, 0.0, 0.0]]}, "by_method": {"r²SCAN": {"rho_lambda_1e-16_ohm_m2": 9.95, "ballistic_conductance_1e15_S_m2": {"(001)": 0.74, "(110)": 0.763, "(111)": 0.763, "mean over all planes": 0.754}, "area_of_both_spins_per_A2": 30.7, "mean_speed_1e5_m_s": 5.99, "states_per_eV_and_atom": 0.749}, "PBEsol": {"rho_lambda_1e-16_ohm_m2": 9.52, "ballistic_conductance_1e15_S_m2": {"(001)": 0.771, "(110)": 0.796, "(111)": 0.801, "mean over all planes": 0.788}, "area_of_both_spins_per_A2": 32.1, "mean_speed_1e5_m_s": 5.44, "states_per_eV_and_atom": 0.829}, "RPBE": {"rho_lambda_1e-16_ohm_m2": 10.4, "ballistic_conductance_1e15_S_m2": {"(001)": 0.707, "(110)": 0.728, "(111)": 0.73, "mean over all planes": 0.721}, "area_of_both_spins_per_A2": 29.4, "mean_speed_1e5_m_s": 5.26, "states_per_eV_and_atom": 0.87}, "r²SCAN with spin–orbit coupling": {"rho_lambda_1e-16_ohm_m2": 10.2, "ballistic_conductance_1e15_S_m2": {"(001)": 0.723, "(110)": 0.742, "(111)": 0.744, "mean over all planes": 0.734}, "area_of_both_spins_per_A2": 29.9, "mean_speed_1e5_m_s": 5.66, "states_per_eV_and_atom": 0.741}, "LAK": {"rho_lambda_1e-16_ohm_m2": 10.4, "ballistic_conductance_1e15_S_m2": {"(001)": 0.71, "(110)": 0.728, "(111)": 0.724, "mean over all planes": 0.718}, "area_of_both_spins_per_A2": 29.3, "mean_speed_1e5_m_s": 6.52, "states_per_eV_and_atom": 0.69}, "TASK": {"rho_lambda_1e-16_ohm_m2": 10.3, "ballistic_conductance_1e15_S_m2": {"(001)": 0.718, "(110)": 0.739, "(111)": 0.739, "mean over all planes": 0.73}, "area_of_both_spins_per_A2": 29.8, "mean_speed_1e5_m_s": 6.6, "states_per_eV_and_atom": 0.68}, "HSE06": {"rho_lambda_1e-16_ohm_m2": 11.3, "ballistic_conductance_1e15_S_m2": {"(001)": 0.664, "(110)": 0.673, "(111)": 0.667, "mean over all planes": 0.664}, "area_of_both_spins_per_A2": 27.1, "mean_speed_1e5_m_s": 7.96, "states_per_eV_and_atom": 0.53}}, "mean_rho_lambda": {"range_across_methods_as_percent_of_their_mean": 17.0, "over_copper's_in_the_same_functional": {"r²SCAN": 1.51, "PBEsol": 1.46, "RPBE": 1.5, "r²SCAN with spin–orbit coupling": 1.55, "LAK": 1.58, "TASK": 1.56, "HSE06": 1.72}}, "sheets_in_r²SCAN_at_0_K_with_at_least_1_percent_of_the_area": [{"copies": 1, "form": "open", "percent_of_the_area": 84.0, "mean_speed_1e5_m_s": 6.3}, {"copies": 1, "form": "closed, around holes", "percent_of_the_area": 12.0, "mean_speed_1e5_m_s": 4.09}, {"copies": 1, "form": "closed, around electrons", "percent_of_the_area": 1.4, "mean_speed_1e5_m_s": 4.25}, {"copies": 1, "form": "closed, around electrons", "percent_of_the_area": 1.2, "mean_speed_1e5_m_s": 4.89}], "percent_of_the_projected_states_within_0.1_eV_of_the_Fermi_level_in_r²SCAN": {"Pd s": 8, "Pd p": 3, "Pd d": 79, "In s": 5, "In p": 4}, "notes_on_the_results": {"doubts": ["In HSE06 the program warned of a possible lower state, with a gap or unpaired spins, though true metals can get that warning too. A search of the primitive cell found none."]}, "run_times": ["r²SCAN relaxation of the crystal, with a search for lower electronic states, in the DFT code (4 atoms): 44 s on 32 vCPUs (Intel Xeon).", "PBEsol relaxation of the crystal, with a search for lower electronic states, in the DFT code (4 atoms): 45 s on 32 vCPUs (AMD EPYC).", "RPBE relaxation of the crystal, with a search for lower electronic states, in the DFT code (4 atoms): 21 s on 32 vCPUs (Intel Xeon).", "r²SCAN Fermi surface, in the DFT code (4 atoms): 12 s on 16 vCPUs (AMD EPYC).", "PBEsol Fermi surface, in the DFT code (4 atoms): 7 s on 16 vCPUs (Intel Xeon 6975P-C).", "RPBE Fermi surface, in the DFT code (4 atoms): 5 s on 16 vCPUs (AMD EPYC).", "r²SCAN with spin–orbit coupling Fermi surface, in the DFT code (4 atoms): 38 s on 16 vCPUs (Intel Xeon).", "LAK Fermi surface, in the DFT code (4 atoms): 12 s on 16 vCPUs (AMD EPYC).", "TASK Fermi surface, in the DFT code (4 atoms): 6 s on 16 vCPUs (AMD EPYC).", "HSE06 Fermi surface, in the DFT code (4 atoms): 19 s on 16 vCPUs (Intel Xeon).", "HSE06 Fermi surface after a search for lower electronic states, in the DFT code (4 atoms): 159 s on 16 vCPUs (Intel Xeon Platinum 8488C)."]}